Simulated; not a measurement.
{"formula": "La3Bi5O12", "space_group": "I-43m", "property": "elastic stiffness", "method": {"name": "r²SCAN, from the stresses under strains of about 1% with the atoms relaxed, at 0 K", "program": "dft", "known_error": "In our tests of r²SCAN on semiconductors and insulators without moments, the bulk modulus was typically 6% from the measured one (167 crystals), and the shear modulus 4%, mostly too high (57)."}, "notes": ["The constants are the independent ones, in Voigt's notation.", "The first three moduli are a polycrystal's, as Hill's means of Reuss's and Voigt's bounds, and they give the sound speeds and the Debye temperature. The hydrostatic bulk modulus is a single crystal's, in the limit of zero pressure. The minimum conductivity is Cahill's estimate of what vibrations alone would carry in the same solid fully disordered, at high temperature, and isn't the crystal's.", "An elastically stable crystal can still have unstable vibrations.", "The values leave out spin–orbit coupling.", "The remaining notes are on the crystal's structure and ground state.", "With spin–orbit coupling a gap in r²SCAN is usually too narrow, so it needn't be nearer the real one than the gap without."], "caution": "The crystal's structure or ground state is in some doubt; see the notes after the results.", "structure": {"cell": {"a": 11.355}, "sites": [["La", "12d", 0.25, 0.5, 0], ["Bi", "8c", 0.2446, 0.2446, 0.2446], ["Bi", "12e", 0.2786, 0, 0], ["O", "24g", 0.1032, 0.1032, 0.3884], ["O", "24g", 0.1359, 0.1359, 0.6621]], "relaxed_in": "r²SCAN", "starting_structure": "a guess, made by putting other elements into another crystal's structure, and relaxing or resizing it with learned potentials"}, "values": {"bulk_modulus_GPa": 55.5, "shear_modulus_GPa": 35.2, "young_modulus_GPa": 87.3, "poisson_ratio": 0.24, "elastically_stable": true, "elastic_constants_GPa": {"C11": 112, "C12": 27.4, "C44": 31.3}, "density_g_per_cm3": 7.5, "hydrostatic_bulk_modulus_GPa": 55.5, "bulk_modulus_bounds_GPa": [55.5, 55.5], "shear_modulus_bounds_GPa": [34.9, 35.6], "universal_anisotropy_index": 0.11, "bulk_over_shear_modulus": 1.57, "young_moduli_along_x_y_z_GPa": [101, 101, 101], "linear_compressibilities_along_x_y_z_per_TPa": [6.01, 6.01, 6.01], "longitudinal_sound_speed_km_per_s": 3.7, "transverse_sound_speed_km_per_s": 2.17, "mean_sound_speed_km_per_s": 2.4, "debye_temperature_K": 271, "minimum_lattice_thermal_conductivity_W_per_m_K": 0.64}, "ground_state": {"method": "r²SCAN", "program": "dft", "energy_above_hull_meV_per_atom": 0, "magnetic_order": "none"}, "notes_on_the_results": {"notes": ["The remaining notes are on the crystal's structure and ground state.", "The ground state's band edges weren't searched for again with spin–orbit coupling, so its gap with that may be too wide.", "Without spin–orbit coupling, a wide gap in r²SCAN of an oxide of Bi is typically within about 10% of the measured edge of absorption."]}, "run_times": {"this_property": ["r²SCAN relaxation in a fixed cell for the elastic constants, 3 runs (40 atoms, 3×3×3 k-mesh): from 15 s (3 steps) to 61 s (6 steps) on 16 vCPUs (AMD EPYC), summing to 2.1 min."]}}